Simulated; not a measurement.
{"material": "Fm-3m NaI(100) on Fm-3m MgO(100)", "family": "junctions of semiconductors and insulators", "design": {"substrate": "MgO", "film": "NaI", "fit": 1}, "method": "One abrupt interface between two stoichiometric slabs in vacuum, at 0 K, with the film strained to the substrate. Indices are on the axes of each space group's standard setting. Each crystal was relaxed beforehand in r²SCAN+rVV10 in VASP. The learned potential PET-MAD ranked its faces and endings, and with D3 chose the arrangement, and but for magnetic metals and some other magnets set the film's thinning and inner displacements and each slab's far face, which DFT holds as they are. r²SCAN+rVV10 in our DFT code (PAW, 480 eV, dipole correction) relaxed up to 6 Å on each side of the interface, and the same atoms of each slab alone, for up to three pairs of endings. The values are those of the pair with the highest work of separation less the cost of its two cuts, which is the potential's less what the bare slabs gain in DFT. Band edges are those of the unstrained bulk crystals in HSE06, plus any spin–orbit shift from r²SCAN in VASP, lined up by the atoms' potentials in each slab's middle, and followed to the interface along any field there.", "check_against_measurements": {"summary": "The valence offsets were compared with published measurements on 103 pairs, whatever face was measured, and the conduction offsets on 40, many of them derived from measured gaps. They were 0.91 and 0.93 eV off (root mean square). Half of the valence offsets were within 0.38 eV, but 19 missed by over 1 eV, and the worst by 3.9 eV. Sorted afterwards, those with a face that is said to be made neutral by a partly filled plane, or with a warning of a field, did no better than predicting no change, and those with a gap of over 6 eV were about 1.2 eV off. The work and the dipole are unchecked. About a fifth of the library was added after this comparison: most of its magnets, ordered alloys and semimetals, every crystal of over 24 atoms, and those with Pr, Nd or a noble gas.", "properties": {"valence offset": {"bar": "missed, with a mean error in a change of 0.92 eV, against a bar of 0.35 and 1.76 for predicting no change", "least_change_taken_as_resolved": "0.95 eV"}, "conduction offset": {"bar": "missed, with a mean error in a change of 0.70 eV, against a bar of 0.35 and 1.42 for predicting no change", "least_change_taken_as_resolved": "0.95 eV"}}}, "known_limit": "Our DFT code often warns that a k-mesh, which is shifted off Γ, lacks the crystal's symmetry. For 107 bulk crystals with that warning, the HSE06 gaps were within 0.1 eV of VASP's. Its effect on the slabs is untested.", "warnings": ["Nothing tests how far the two crystals would react in time, or whether this interface could be grown. Other faces, endings or oxygen contents can give very different values."], "substrate": {"formula": "MgO", "space_group": "Fm-3m", "lattice_lengths_A": [4.185, 4.185, 4.185], "face": "(100)", "cells_in_the_ending": 1, "outer_planes_before_relaxing": "MgO, MgO at 2.1 Å", "on_the_relaxed_bare_face": "each element's outermost atom lies at a depth of 0.0 Å for O and 0.0 Å for Mg", "hse06_gap_eV": 6.69, "r2scan_rvv10_gap_without_spin_orbit_coupling_eV": 5.78, "spin_orbit_coupling_included": false, "bare_ionisation_energy_eV": 6.3, "bare_electron_affinity_eV": -0.39}, "film": {"formula": "NaI", "space_group": "Fm-3m", "lattice_lengths_A": [6.381, 6.381, 6.381], "face": "(100)", "cells_in_the_ending": 1, "outer_planes_before_relaxing": "NaI, NaI at 3.2 Å", "on_the_relaxed_bare_face": "each element's outermost atom lies at a depth of 0.0 Å for I and 0.2 Å for Na", "note": "The lattice lengths are the unstrained crystal's, and the bare levels the strained film's.", "hse06_gap_eV": 4.47, "r2scan_rvv10_gap_without_spin_orbit_coupling_eV": 4.49, "spin_orbit_coupling_included": true, "bare_ionisation_energy_eV": 6.14, "bare_electron_affinity_eV": 1.67}, "fit": "4 cells of NaI(100) on 9 of MgO(100), with [01-1] along [011], in 78.8 Å² and 210 atoms; the film is strained by −1.6% and −1.6% in the plane and +0.9% along its normal", "values": {"valence_offset_eV": 0.4, "conduction_offset_eV": -1.83, "work_of_separation_J_per_m2": 0.28, "shortest_distance_across_A": 2.55, "interface_dipole_eV": 0.23, "alignment": "straddling (type I), with the lower conduction edge in NaI and the higher valence edge in NaI"}, "standard_errors": {}, "definitions": {"valence_offset_eV": "The film's valence edge less the substrate's.", "conduction_offset_eV": "The film's conduction edge less the substrate's.", "work_of_separation_J_per_m2": "The energy to part the interface into two relaxed slabs, with the film still strained.", "shortest_distance_across_A": "The shortest distance between an atom of the substrate and one of the film.", "interface_dipole_eV": "How far joining raises the film's levels against the substrate's, from where a common vacuum level puts them."}, "search": ["the learned potential PET-MAD, with D3's dispersion, relaxed 32 placings, and has a work of separation of 0.41 J/m² for this one", "MgO ends, before relaxing and in one cell of its face, in MgO, MgO at 2.1 Å", "NaI ends, before relaxing and in one cell of its face, in NaI, NaI at 3.2 Å"], "other_endings": [], "bonding": "shortest distance across 2.55 Å (Na–O, the film's atom first); contacts within 1.17 times their covalent radii and 0.7 Å of both atoms' shortest: Na–O 1.3 per nm² at 2.55 Å", "structure": {"cell_A": [[8.877, 0.0, 0.0], [0.0, 8.877, 0.0], [0.0, 0.0, 50.4]], "symbols": "Mg O Mg O Mg O Mg O Mg O Mg O Mg O Mg O Mg O Mg O Mg O Mg O Mg O Mg O Mg O Mg O Mg O Mg O Mg O Mg O Mg O Mg O Mg O Mg O Mg O Mg O Mg O Mg O Mg O Mg O Mg O Mg O Mg O Mg O Mg O Mg O Mg O Mg O Mg O Mg O Mg O Mg O Mg O Mg O Mg O Mg O Mg O Mg O Mg O Mg O Mg O Mg O Mg O Mg O Mg O Mg O Mg O Mg O Mg O Mg O Mg O Mg O Mg O Mg O Mg O Mg O Mg O Mg O Mg O Mg O Mg O Mg O Mg O Mg O Mg O Mg O Mg O Mg O Mg O Mg O Mg O Na I Na I Na I Na I Na I Na I Na I Na I Na I Na I Na I Na I Na I Na I Na I Na I Na I Na I Na I Na I Na I Na I Na I Na I", "substrate_atoms": 162, "positions_from_the_learned_potential_A": [[8.87, 8.88, 7.11], [1.48, 1.48, 7.09], [1.48, 1.48, 9.2], [8.87, 8.88, 9.22], [2.96, 2.96, 11.29], [1.48, 1.48, 11.31], [1.48, 1.48, 13.39], [0.0, 2.96, 13.39], [0.0, 0.0, 15.49], [1.48, 1.48, 15.49], [1.48, 1.48, 17.58], [2.96, 0.0, 17.58], [0.0, 8.87, 19.68], [1.48, 1.48, 19.65], [1.49, 1.47, 21.75], [0.0, 8.87, 21.74], [0.0, 0.01, 23.83], [1.47, 1.5, 23.81], [8.87, 2.96, 7.11], [1.48, 4.44, 7.09], [1.48, 4.44, 9.2], [8.87, 2.96, 9.22], [2.96, 5.92, 11.29], [1.48, 4.44, 11.31], [1.48, 4.44, 13.39], [0.0, 5.92, 13.39], [0.0, 2.96, 15.49], [1.48, 4.44, 15.49], [1.48, 4.44, 17.58], [2.96, 2.96, 17.58], [0.0, 2.96, 19.67], [1.48, 4.44, 19.65], [1.49, 4.45, 21.76], [0.0, 2.96, 21.71], [0.0, 2.96, 23.76], [1.47, 4.42, 23.82], [8.87, 5.92, 7.11], [1.48, 7.4, 7.09], [1.48, 7.4, 9.2], [8.87, 5.92, 9.22], [2.96, 8.88, 11.29], [1.48, 7.4, 11.31], [1.48, 7.4, 13.39], [0.0, 8.88, 13.39], [0.0, 5.92, 15.49], [1.48, 7.4, 15.49], [1.48, 7.4, 17.58], [2.96, 5.92, 17.58], [0.0, 5.92, 19.68], [1.49, 7.4, 19.66], [1.49, 7.4, 21.79], [0.0, 5.93, 21.74], [0.0, 5.91, 23.84], [1.47, 7.4, 23.89], [2.96, 8.88, 7.11], [4.44, 1.48, 7.09], [4.44, 1.48, 9.2], [2.96, 8.88, 9.22], [5.92, 2.96, 11.29], [4.44, 1.48, 11.31], [4.44, 1.48, 13.39], [2.96, 2.96, 13.39], [2.96, 0.0, 15.49], [4.44, 1.48, 15.49], [4.44, 1.48, 17.58], [5.92, 8.88, 17.58], [2.97, 8.87, 19.68], [4.44, 1.47, 19.66], [4.44, 1.47, 21.79], [2.97, 8.87, 21.77], [2.94, 0.02, 23.93], [4.44, 1.49, 23.88], [2.96, 2.96, 7.11], [4.44, 4.44, 7.09], [4.44, 4.44, 9.2], [2.96, 2.96, 9.22], [5.92, 5.92, 11.29], [4.44, 4.44, 11.31], [4.44, 4.44, 13.39], [2.96, 5.92, 13.39], [2.96, 2.96, 15.49], [4.44, 4.44, 15.49], [4.44, 4.44, 17.58], [5.92, 2.96, 17.58], [2.97, 2.96, 19.68], [4.44, 4.44, 19.66], [4.44, 4.45, 21.79], [2.97, 2.96, 21.74], [2.95, 2.96, 23.83], [4.44, 4.42, 23.89], [2.96, 5.92, 7.11], [4.44, 7.4, 7.09], [4.44, 7.4, 9.2], [2.96, 5.92, 9.22], [5.92, 8.88, 11.29], [4.44, 7.4, 11.31], [4.44, 7.4, 13.39], [2.96, 8.88, 13.39], [2.96, 5.92, 15.49], [4.44, 7.4, 15.49], [4.44, 7.4, 17.58], [5.92, 5.92, 17.58], [2.96, 5.92, 19.68], [4.44, 7.4, 19.66], [4.44, 7.4, 21.82], [2.97, 5.93, 21.77], [2.94, 5.9, 23.94], [4.44, 7.4, 23.98], [5.92, 8.88, 7.11], [7.4, 1.48, 7.09], [7.4, 1.48, 9.2], [5.92, 8.88, 9.22], [8.88, 2.96, 11.29], [7.4, 1.48, 11.31], [7.4, 1.48, 13.39], [5.92, 2.96, 13.39], [5.92, 0.0, 15.49], [7.4, 1.48, 15.49], [7.4, 1.48, 17.58], [8.88, 0.0, 17.58], [5.91, 8.87, 19.68], [7.39, 1.48, 19.65], [7.39, 1.47, 21.75], [5.91, 8.87, 21.77], [5.94, 0.02, 23.93], [7.42, 1.5, 23.81], [5.92, 2.96, 7.11], [7.4, 4.44, 7.09], [7.4, 4.44, 9.2], [5.92, 2.96, 9.22], [8.88, 5.92, 11.29], [7.4, 4.44, 11.31], [7.4, 4.44, 13.39], [5.92, 5.92, 13.39], [5.92, 2.96, 15.49], [7.4, 4.44, 15.49], [7.4, 4.44, 17.58], [8.88, 2.96, 17.58], [5.91, 2.96, 19.68], [7.39, 4.44, 19.65], [7.39, 4.45, 21.76], [5.91, 2.96, 21.74], [5.93, 2.96, 23.83], [7.42, 4.42, 23.82], [5.92, 5.92, 7.11], [7.4, 7.4, 7.09], [7.4, 7.4, 9.2], [5.92, 5.92, 9.22], [8.88, 8.88, 11.29], [7.4, 7.4, 11.31], [7.4, 7.4, 13.39], [5.92, 8.88, 13.39], [5.92, 5.92, 15.49], [7.4, 7.4, 15.49], [7.4, 7.4, 17.58], [8.88, 5.92, 17.58], [5.91, 5.92, 19.68], [7.39, 7.4, 19.66], [7.39, 7.4, 21.79], [5.91, 5.93, 21.77], [5.94, 5.9, 23.94], [7.42, 7.4, 23.88], [6.66, 0.79, 43.11], [4.44, 3.01, 43.31], [4.44, 3.01, 40.07], [6.65, 0.79, 40.0], [6.65, 0.79, 36.83], [4.43, 3.01, 36.83], [4.43, 3.01, 33.61], [6.65, 0.79, 33.61], [6.65, 0.77, 30.48], [4.44, 3.01, 30.38], [4.44, 3.02, 27.34], [6.64, 0.76, 27.12], [2.22, 0.79, 43.11], [8.88, 3.01, 43.31], [0.0, 3.01, 40.07], [2.21, 0.79, 40.0], [2.21, 0.79, 36.83], [8.87, 3.01, 36.83], [8.87, 3.01, 33.61], [2.21, 0.79, 33.61], [2.23, 0.77, 30.49], [0.0, 3.01, 30.36], [0.01, 3.0, 27.35], [2.25, 0.76, 27.12], [6.66, 5.23, 43.11], [4.44, 7.45, 43.31], [4.44, 7.45, 40.07], [6.65, 5.23, 40.0], [6.65, 5.23, 36.83], [4.43, 7.45, 36.83], [4.43, 7.45, 33.61], [6.65, 5.23, 33.61], [6.65, 5.24, 30.49], [4.44, 7.45, 30.32], [4.44, 7.44, 27.17], [6.64, 5.25, 27.12], [2.22, 5.23, 43.11], [8.88, 7.45, 43.31], [0.0, 7.45, 40.07], [2.21, 5.23, 40.0], [2.21, 5.23, 36.83], [8.87, 7.45, 36.83], [8.87, 7.45, 33.61], [2.21, 5.23, 33.61], [2.24, 5.24, 30.49], [0.0, 7.45, 30.37], [0.01, 7.44, 27.33], [2.25, 5.25, 27.11]], "relaxed_positions_A": [[8.87, 8.88, 7.11], [1.48, 1.48, 7.09], [1.48, 1.48, 9.2], [8.87, 8.88, 9.22], [2.96, 2.96, 11.29], [1.48, 1.48, 11.31], [1.48, 1.48, 13.39], [0.0, 2.96, 13.39], [0.0, 0.0, 15.49], [1.48, 1.48, 15.49], [1.48, 1.48, 17.58], [2.96, 0.0, 17.58], [0.0, 8.87, 19.68], [1.48, 1.48, 19.67], [1.48, 1.48, 21.77], [0.0, 8.87, 21.76], [-0.0, 0.02, 23.84], [1.46, 1.49, 23.85], [8.87, 2.96, 7.11], [1.48, 4.44, 7.09], [1.48, 4.44, 9.2], [8.87, 2.96, 9.22], [2.96, 5.92, 11.29], [1.48, 4.44, 11.31], [1.48, 4.44, 13.39], [0.0, 5.92, 13.39], [0.0, 2.96, 15.49], [1.48, 4.44, 15.49], [1.48, 4.44, 17.58], [2.96, 2.96, 17.58], [0.0, 2.96, 19.67], [1.48, 4.44, 19.67], [1.48, 4.44, 21.77], [0.0, 2.96, 21.73], [0.0, 2.96, 23.78], [1.46, 4.42, 23.85], [8.87, 5.92, 7.11], [1.48, 7.4, 7.09], [1.48, 7.4, 9.2], [8.87, 5.92, 9.22], [2.96, 8.88, 11.29], [1.48, 7.4, 11.31], [1.48, 7.4, 13.39], [0.0, 8.88, 13.39], [0.0, 5.92, 15.49], [1.48, 7.4, 15.49], [1.48, 7.4, 17.58], [2.96, 5.92, 17.58], [0.0, 5.92, 19.68], [1.48, 7.4, 19.68], [1.48, 7.4, 21.8], [0.0, 5.92, 21.77], [-0.0, 5.9, 23.85], [1.47, 7.4, 23.92], [2.96, 8.88, 7.11], [4.44, 1.48, 7.09], [4.44, 1.48, 9.2], [2.96, 8.88, 9.22], [5.92, 2.96, 11.29], [4.44, 1.48, 11.31], [4.44, 1.48, 13.39], [2.96, 2.96, 13.39], [2.96, 0.0, 15.49], [4.44, 1.48, 15.49], [4.44, 1.48, 17.58], [5.92, 8.88, 17.58], [2.96, 8.87, 19.68], [4.44, 1.47, 19.68], [4.44, 1.48, 21.79], [2.97, 8.87, 21.8], [2.93, 0.03, 23.92], [4.44, 1.49, 23.92], [2.96, 2.96, 7.11], [4.44, 4.44, 7.09], [4.44, 4.44, 9.2], [2.96, 2.96, 9.22], [5.92, 5.92, 11.29], [4.44, 4.44, 11.31], [4.44, 4.44, 13.39], [2.96, 5.92, 13.39], [2.96, 2.96, 15.49], [4.44, 4.44, 15.49], [4.44, 4.44, 17.58], [5.92, 2.96, 17.58], [2.96, 2.96, 19.68], [4.44, 4.44, 19.68], [4.44, 4.44, 21.8], [2.97, 2.96, 21.76], [2.94, 2.96, 23.85], [4.44, 4.43, 23.92], [2.96, 5.92, 7.11], [4.44, 7.4, 7.09], [4.44, 7.4, 9.2], [2.96, 5.92, 9.22], [5.92, 8.88, 11.29], [4.44, 7.4, 11.31], [4.44, 7.4, 13.39], [2.96, 8.88, 13.39], [2.96, 5.92, 15.49], [4.44, 7.4, 15.49], [4.44, 7.4, 17.58], [5.92, 5.92, 17.58], [2.96, 5.92, 19.68], [4.44, 7.4, 19.68], [4.44, 7.4, 21.81], [2.97, 5.93, 21.8], [2.93, 5.89, 23.92], [4.44, 7.4, 24.1], [5.92, 8.88, 7.11], [7.4, 1.48, 7.09], [7.4, 1.48, 9.2], [5.92, 8.88, 9.22], [8.88, 2.96, 11.29], [7.4, 1.48, 11.31], [7.4, 1.48, 13.39], [5.92, 2.96, 13.39], [5.92, 0.0, 15.49], [7.4, 1.48, 15.49], [7.4, 1.48, 17.58], [8.88, 0.0, 17.58], [5.91, 8.87, 19.68], [7.39, 1.48, 19.67], [7.39, 1.48, 21.77], [5.91, 8.87, 21.8], [5.94, 0.03, 23.92], [7.41, 1.49, 23.85], [5.92, 2.96, 7.11], [7.4, 4.44, 7.09], [7.4, 4.44, 9.2], [5.92, 2.96, 9.22], [8.88, 5.92, 11.29], [7.4, 4.44, 11.31], [7.4, 4.44, 13.39], [5.92, 5.92, 13.39], [5.92, 2.96, 15.49], [7.4, 4.44, 15.49], [7.4, 4.44, 17.58], [8.88, 2.96, 17.58], [5.91, 2.96, 19.68], [7.39, 4.44, 19.67], [7.39, 4.44, 21.77], [5.91, 2.96, 21.76], [5.93, 2.96, 23.85], [7.41, 4.42, 23.85], [5.92, 5.92, 7.11], [7.4, 7.4, 7.09], [7.4, 7.4, 9.2], [5.92, 5.92, 9.22], [8.88, 8.88, 11.29], [7.4, 7.4, 11.31], [7.4, 7.4, 13.39], [5.92, 8.88, 13.39], [5.92, 5.92, 15.49], [7.4, 7.4, 15.49], [7.4, 7.4, 17.58], [8.88, 5.92, 17.58], [5.91, 5.92, 19.68], [7.39, 7.4, 19.68], [7.39, 7.4, 21.8], [5.91, 5.93, 21.8], [5.94, 5.89, 23.92], [7.41, 7.4, 23.92], [6.67, 0.78, 43.19], [4.45, 3.0, 43.39], [4.45, 3.01, 40.15], [6.66, 0.78, 40.08], [6.66, 0.78, 36.91], [4.44, 3.0, 36.91], [4.44, 3.0, 33.68], [6.66, 0.78, 33.68], [6.63, 0.76, 30.45], [4.44, 3.0, 30.47], [4.44, 3.0, 27.34], [6.64, 0.76, 27.2], [2.23, 0.78, 43.19], [8.89, 3.0, 43.39], [0.01, 3.01, 40.15], [2.22, 0.78, 40.08], [2.22, 0.78, 36.91], [8.88, 3.0, 36.91], [8.88, 3.0, 33.68], [2.22, 0.78, 33.68], [2.25, 0.76, 30.45], [0.0, 3.0, 30.48], [0.0, 3.0, 27.41], [2.24, 0.76, 27.2], [6.67, 5.22, 43.19], [4.45, 7.44, 43.39], [4.45, 7.44, 40.15], [6.66, 5.22, 40.08], [6.66, 5.22, 36.91], [4.44, 7.44, 36.91], [4.44, 7.44, 33.68], [6.66, 5.22, 33.68], [6.63, 5.25, 30.46], [4.44, 7.44, 30.43], [4.44, 7.43, 26.64], [6.64, 5.24, 27.21], [2.23, 5.22, 43.19], [8.89, 7.44, 43.39], [0.01, 7.44, 40.15], [2.22, 5.22, 40.08], [2.22, 5.22, 36.91], [8.88, 7.44, 36.91], [8.88, 7.44, 33.68], [2.22, 5.22, 33.68], [2.25, 5.25, 30.46], [0.0, 7.44, 30.47], [0.0, 7.44, 27.34], [2.24, 5.24, 27.21]], "largest_force_eV_per_A": 0.049}, "run_times": ["structure search with the learned potential PET-MAD and D3 (210 atoms): 158 s on 16 vCPUs (Intel Xeon).", "r²SCAN+rVV10 potentials and edges of a bulk crystal in our DFT code, 2 runs (2 atoms): 6 to 7 s each on 16 vCPUs (Intel Xeon).", "HSE06 band edges of a bulk crystal in our DFT code, 2 runs (2 atoms): 4 to 5 s each on 16 vCPUs (AMD EPYC).", "r²SCAN+rVV10 relaxation of a slab in our DFT code, 3 runs (48 to 210 atoms): 38 to 682 s each on 16 vCPUs (AMD EPYC, Intel Xeon).", "r²SCAN+rVV10 single point of a slab in our DFT code, 3 runs (48 to 210 atoms): 71 to 521 s each on 16 vCPUs (AMD EPYC, Intel Xeon)."]}